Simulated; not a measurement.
{"material": "Pm-3m PrCd(100) on P4₂/nmc ZrO₂(100)", "family": "metals on semiconductors and insulators", "design": {"substrate": "ZrO2 P4_2/nmc", "film": "PrCd", "fit": 1}, "method": "One abrupt interface between two stoichiometric slabs in vacuum, at 0 K, with the film strained to the substrate. Indices are on the axes of each space group's standard setting. Each crystal was relaxed beforehand in r²SCAN+rVV10 in VASP. The learned potential PET-MAD ranked its faces and endings, and with D3 chose the arrangement, and but for magnetic metals and some other magnets set the film's thinning and inner displacements and each slab's far face, which DFT holds as they are. r²SCAN+rVV10 in our DFT code (PAW, 480 eV, dipole correction) relaxed up to 6 Å on each side of the interface, and the same atoms of each slab alone, for up to three pairs of endings. The values are those of the pair with the highest work of separation less the cost of its two cuts, which is the potential's less what the bare slabs gain in DFT. Band edges are those of the unstrained bulk crystals in HSE06, plus any spin–orbit shift from r²SCAN in VASP, lined up by the atoms' potentials in each slab's middle, and followed to the interface along any field there.", "check_against_measurements": {"summary": "The barriers were compared with published measurements on 249 pairs, whatever face was measured and with a pair's two barriers related by its measured gap, and were 0.45 eV off for electrons and 0.53 for holes (root mean square), with the largest misses on wide gaps. Their differences between two substrates under one metal beat predicting none, though for electrons only narrowly without the gaps of over 5 eV, but those between two metals on one substrate didn't: they were 0.44 eV off against 0.38, though 70% of those measured at 0.2 eV or more had the right sign. The works were compared with those of 62 pairs, mostly from liquid drops on ceramics or glass and then raised by 28% (the median by which the solid metals' calculated surface energies exceed their liquids' measured surface tensions), and were 0.76 J/m² too high on average, most of all on nitrides, SiC and diamond, and their differences were worse than predicting none (1.04 against 0.54 J/m²). The dipole is unchecked. Where two metals' barriers were calculated to differ by 0.65 eV or more, the measured difference was typically a third of that, so a ranking of metals is the calculation's, and may not hold in real contacts. The 25 electron barriers that were calculated at 0.6 eV or less, with 1.5 eV or more for holes, were 0.5 eV too low on average. About a fifth of the library was added after this comparison: most of its magnets, ordered alloys and semimetals, every crystal of over 24 atoms, and those with Pr, Nd or a noble gas. Eleven electron barriers with those metals, seven of them Cr's, were then 0.77 eV off, or 0.43 without Cr on BN, which was 2.2 eV too low. Three more were stopped unfinished.", "properties": {"electron barrier": {"bar": "missed, with an error in a change of substrate of 0.63 eV, against a bar of 0.40 and 1.31 for predicting no change", "least_change_taken_as_resolved": "0.65 eV"}, "hole barrier": {"bar": "missed, with an error in a change of substrate of 0.80 eV, against a bar of 0.40 and 1.71 for predicting no change", "least_change_taken_as_resolved": "0.8 eV"}}, "failed": {"a barrier's change between two metals on one substrate": "an error of 0.44 eV, against a bar of 0.40 and 0.38 for predicting no change", "work of separation": "an error in a change of 1.04 J/m², against a bar of 0.45 and 0.54 for predicting no change"}}, "known_limit": "Against measurements of liquid metals on crystals with a gap, this method's works of separation did worse than predicting no change. They are those of ideal, clean faces, and can be many times the measured ones, above all on diamond, SiC and nitrides.", "warnings": ["The 4f electrons of Pr are held in the core, as for a trivalent atom, by pslibrary's PAW files with an added f projector that was set by agreement with VASP.", "Nothing tests how far the two crystals would react in time, or whether this interface could be grown. Other faces, endings or oxygen contents can give very different values."], "substrate": {"formula": "ZrO2", "space_group": "P4_2/nmc", "lattice_lengths_A": [3.596, 3.596, 5.201], "face": "(100)", "cells_in_the_ending": 1, "outer_planes_before_relaxing": "ZrO₂, ZrO₂ at 1.8 Å", "on_the_relaxed_bare_face": "each element's outermost atom lies at a depth of 0.0 Å for O and 0.3 Å for Zr", "hse06_gap_eV": 5.69, "r2scan_rvv10_gap_without_spin_orbit_coupling_eV": 4.58, "spin_orbit_coupling_included": true, "bare_ionisation_energy_eV": 7.11, "bare_electron_affinity_eV": 1.42}, "film": {"formula": "PrCd", "space_group": "Pm-3m", "lattice_lengths_A": [3.85, 3.85, 3.85], "face": "(100)", "cells_in_the_ending": 1, "outer_planes_before_relaxing": "Pr, Cd at 1.9 Å", "on_the_relaxed_bare_face": "each element's outermost atom lies at a depth of 0.0 Å for Pr and 1.8 Å for Cd", "note": "The lattice lengths are the unstrained crystal's, and the bare levels the strained film's.", "bare_work_function_eV": 3.02}, "fit": "4 cells of PrCd(100) on 3 of ZrO₂(100), with [011] along [001], in 56.1 Å² and 123 atoms; the film is strained by −0.9% and −4.5% in the plane and +5.2% along its normal", "values": {"electron_barrier_eV": 0.89, "hole_barrier_eV": 4.8, "work_of_separation_J_per_m2": 1.63, "shortest_distance_across_A": 2.44, "interface_dipole_eV": 0.71}, "standard_errors": {}, "definitions": {"electron_barrier_eV": "The substrate's conduction edge less the Fermi level.", "hole_barrier_eV": "The Fermi level less the substrate's valence edge.", "work_of_separation_J_per_m2": "The energy to part the interface into two relaxed slabs, with the film still strained.", "shortest_distance_across_A": "The shortest distance between an atom of the substrate and one of the film.", "interface_dipole_eV": "How far joining raises the film's levels against the substrate's, from where a common vacuum level puts them."}, "search": ["the learned potential PET-MAD, with D3's dispersion, relaxed 32 placings of 2 pairs of endings, and has a work of separation of 1.88 J/m² for this one", "ZrO₂ ends, before relaxing and in one cell of its face, in ZrO₂, ZrO₂ at 1.8 Å", "PrCd ends, before relaxing and in one cell of its face, in Pr, Cd at 1.9 Å", "the potential has no spin, and was given La in place of Pr"], "other_endings": ["in the same DFT with PrCd ending in Cd, Pr at 1.9 Å, which ranks 0.85 J/m² behind: electron barrier 1.80 eV, hole barrier 3.89 eV, dipole +0.68 eV and work of separation 0.83 J/m², with a bare work function of 3.90 eV for PrCd and Cd–O nearest across (its joined cell's furthest atom, of O, moved 0.58 Å)"], "bonding": "shortest distance across 2.44 Å (Pr–O, the film's atom first); contacts within 1.17 times their covalent radii and 0.7 Å of both atoms' shortest: Pr–O 16.0 per nm² at 2.44–2.84 Å, Pr–Zr 3.6 per nm² at 3.12–3.15 Å", "structure": {"cell_A": [[0.0, 5.201, 0.0], [-10.788, 0.0, 0.0], [0.0, 0.0, 44.8]], "symbols": "Zr O O Zr O O Zr O O Zr O O Zr O O Zr O O Zr O O Zr O O Zr O O Zr O O Zr O O Zr O O Zr O O Zr O O Zr O O Zr O O Zr O O Zr O O Zr O O Zr O O Zr O O Zr O O Zr O O Zr O O Zr O O Zr O O Zr O O Zr O O Zr O O Zr O O Zr O O Zr O O Zr O O Cd Pr Cd Pr Cd Pr Cd Pr Cd Pr Cd Pr Cd Pr Cd Pr Cd Pr Cd Pr Cd Pr Cd Pr", "substrate_atoms": 99, "positions_from_the_learned_potential_A": [[-7.19, 2.11, 7.37], [-5.39, 0.98, 7.03], [-5.39, 3.43, 7.08], [-5.39, 4.76, 8.63], [-7.19, 0.75, 8.89], [-7.19, 3.39, 8.92], [-7.19, 2.55, 10.85], [-5.39, 1.6, 10.85], [-5.4, 4.19, 10.7], [-5.39, 0.0, 12.54], [-7.19, 1.04, 12.54], [-7.19, 3.64, 12.54], [-7.19, 2.6, 14.34], [-5.39, 1.56, 14.34], [-5.39, 4.16, 14.34], [-5.39, 0.0, 16.13], [-7.19, 1.04, 16.13], [-7.19, 3.64, 16.13], [-7.19, 2.6, 17.93], [-5.39, 1.56, 17.93], [-5.39, 4.16, 17.93], [-5.39, 0.0, 19.73], [-7.19, 1.04, 19.73], [-7.19, 3.64, 19.73], [-7.23, 2.61, 21.49], [-5.38, 1.53, 21.6], [-5.47, 4.13, 21.54], [-5.31, 5.07, 23.35], [-7.14, 0.88, 23.38], [-7.36, 3.59, 23.4], [-6.9, 2.34, 24.92], [-5.23, 1.19, 25.19], [-5.31, 3.79, 25.08], [-3.6, 2.11, 7.37], [-1.8, 0.98, 7.03], [-1.8, 3.43, 7.08], [-1.8, 4.76, 8.63], [-3.59, 0.75, 8.89], [-3.6, 3.39, 8.92], [-3.59, 2.55, 10.85], [-1.8, 1.6, 10.85], [-1.8, 4.19, 10.7], [-1.8, 0.0, 12.54], [-3.6, 1.04, 12.54], [-3.6, 3.64, 12.54], [-3.6, 2.6, 14.34], [-1.8, 1.56, 14.34], [-1.8, 4.16, 14.34], [-1.8, 0.0, 16.13], [-3.6, 1.04, 16.13], [-3.6, 3.64, 16.13], [-3.6, 2.6, 17.93], [-1.8, 1.56, 17.93], [-1.8, 4.16, 17.93], [-1.8, 0.0, 19.73], [-3.6, 1.04, 19.73], [-3.6, 3.64, 19.73], [-3.57, 2.53, 21.43], [-1.77, 1.48, 21.53], [-1.8, 4.08, 21.5], [-1.77, 5.03, 23.3], [-3.49, 0.99, 23.38], [-3.58, 3.63, 23.22], [-3.53, 2.48, 24.94], [-1.81, 1.47, 25.65], [-1.81, 3.96, 25.11], [-0.0, 2.11, 7.37], [-8.99, 0.98, 7.03], [-8.99, 3.43, 7.08], [-8.99, 4.76, 8.63], [-10.79, 0.75, 8.89], [-0.0, 3.39, 8.92], [-10.78, 2.55, 10.85], [-8.99, 1.6, 10.85], [-8.99, 4.19, 10.7], [-8.99, 0.0, 12.54], [0.0, 1.04, 12.54], [0.0, 3.64, 12.54], [0.0, 2.6, 14.34], [-8.99, 1.56, 14.34], [-8.99, 4.16, 14.34], [-8.99, 0.0, 16.13], [0.0, 1.04, 16.13], [0.0, 3.64, 16.13], [0.0, 2.6, 17.93], [-8.99, 1.56, 17.93], [-8.99, 4.16, 17.93], [-8.99, 0.0, 19.73], [0.0, 1.04, 19.73], [0.0, 3.64, 19.73], [-10.76, 2.58, 21.44], [-9.01, 1.54, 21.65], [-8.95, 4.18, 21.54], [-9.04, 5.13, 23.51], [-0.08, 1.02, 23.5], [-10.75, 3.67, 23.2], [-0.08, 2.57, 24.98], [-8.89, 1.68, 25.16], [-9.62, 4.25, 25.42], [-2.85, 5.15, 37.77], [-2.85, 2.55, 35.8], [-2.85, 5.16, 33.72], [-2.97, 2.55, 31.7], [-3.06, 5.15, 29.54], [-2.26, 2.53, 27.94], [-8.24, 5.15, 37.77], [-8.24, 2.55, 35.8], [-8.24, 5.16, 33.72], [-8.04, 2.59, 31.69], [-8.27, 0.06, 29.44], [-8.67, 2.68, 27.56], [-5.54, 2.55, 37.77], [-5.55, 5.15, 35.8], [-5.54, 2.56, 33.72], [-5.62, 5.13, 31.54], [-5.52, 2.46, 29.22], [-5.39, 5.03, 27.17], [-0.15, 2.55, 37.77], [-0.15, 5.15, 35.8], [-0.15, 2.56, 33.72], [-0.21, 5.15, 31.57], [-10.7, 2.54, 29.88], [-0.32, 5.19, 27.05]], "relaxed_positions_A": [[-7.19, 2.11, 7.37], [-5.39, 0.98, 7.03], [-5.39, 3.43, 7.08], [-5.39, 4.76, 8.63], [-7.19, 0.75, 8.89], [-7.19, 3.39, 8.92], [-7.19, 2.55, 10.85], [-5.39, 1.6, 10.85], [-5.4, 4.19, 10.7], [-5.39, 0.0, 12.54], [-7.19, 1.04, 12.54], [-7.19, 3.64, 12.54], [-7.19, 2.6, 14.34], [-5.39, 1.56, 14.34], [-5.39, 4.16, 14.34], [-5.39, 0.0, 16.13], [-7.19, 1.04, 16.13], [-7.19, 3.64, 16.13], [-7.19, 2.6, 17.93], [-5.39, 1.56, 17.93], [-5.39, 4.16, 17.93], [-5.39, 0.0, 19.73], [-7.19, 1.04, 19.73], [-7.19, 3.64, 19.73], [-7.23, 2.59, 21.51], [-5.39, 1.53, 21.56], [-5.43, 4.11, 21.54], [-5.34, 5.04, 23.34], [-7.17, 0.87, 23.32], [-7.35, 3.58, 23.41], [-6.88, 2.3, 24.92], [-5.24, 1.09, 25.18], [-5.3, 3.71, 25.05], [-3.6, 2.11, 7.37], [-1.8, 0.98, 7.03], [-1.8, 3.43, 7.08], [-1.8, 4.76, 8.63], [-3.59, 0.75, 8.89], [-3.6, 3.39, 8.92], [-3.59, 2.55, 10.85], [-1.8, 1.6, 10.85], [-1.8, 4.19, 10.7], [-1.8, 0.0, 12.54], [-3.6, 1.04, 12.54], [-3.6, 3.64, 12.54], [-3.6, 2.6, 14.34], [-1.8, 1.56, 14.34], [-1.8, 4.16, 14.34], [-1.8, 0.0, 16.13], [-3.6, 1.04, 16.13], [-3.6, 3.64, 16.13], [-3.6, 2.6, 17.93], [-1.8, 1.56, 17.93], [-1.8, 4.16, 17.93], [-1.8, 0.0, 19.73], [-3.6, 1.04, 19.73], [-3.6, 3.64, 19.73], [-3.56, 2.55, 21.45], [-1.78, 1.62, 21.41], [-1.79, 4.22, 21.54], [-1.77, 4.97, 23.53], [-3.51, 0.96, 23.29], [-3.51, 3.61, 23.26], [-3.58, 2.37, 24.89], [-1.76, 1.21, 25.36], [-1.81, 3.75, 25.27], [-0.0, 2.11, 7.37], [-8.99, 0.98, 7.03], [-8.99, 3.43, 7.08], [-8.99, 4.76, 8.63], [-10.79, 0.75, 8.89], [-0.0, 3.39, 8.92], [-10.78, 2.55, 10.85], [-8.99, 1.6, 10.85], [-8.99, 4.19, 10.7], [-8.99, 0.0, 12.54], [0.0, 1.04, 12.54], [0.0, 3.64, 12.54], [0.0, 2.6, 14.34], [-8.99, 1.56, 14.34], [-8.99, 4.16, 14.34], [-8.99, 0.0, 16.13], [0.0, 1.04, 16.13], [0.0, 3.64, 16.13], [0.0, 2.6, 17.93], [-8.99, 1.56, 17.93], [-8.99, 4.16, 17.93], [-8.99, 0.0, 19.73], [0.0, 1.04, 19.73], [0.0, 3.64, 19.73], [-10.78, 2.6, 21.46], [-8.99, 1.6, 21.49], [-8.99, 4.22, 21.56], [-9.02, 5.07, 23.59], [-0.04, 0.99, 23.34], [-10.82, 3.63, 23.27], [-0.02, 2.43, 24.93], [-8.92, 1.55, 25.12], [-9.61, 4.13, 25.42], [-2.79, 5.08, 37.48], [-2.79, 2.48, 35.51], [-2.79, 5.09, 33.43], [-2.88, 2.48, 31.49], [-2.93, 5.1, 29.44], [-2.36, 2.5, 27.76], [-8.18, 5.08, 37.48], [-8.18, 2.48, 35.51], [-8.18, 5.09, 33.43], [-8.07, 2.52, 31.51], [-8.1, -0.01, 29.35], [-8.6, 2.62, 27.54], [-5.48, 2.48, 37.48], [-5.49, 5.08, 35.51], [-5.48, 2.49, 33.43], [-5.51, 5.06, 31.37], [-5.54, 2.39, 29.24], [-5.38, 4.94, 27.21], [-0.09, 2.48, 37.48], [-0.09, 5.08, 35.51], [-0.09, 2.49, 33.43], [-0.08, 5.1, 31.36], [-10.8, 2.5, 29.67], [-0.35, 5.09, 27.08]], "largest_force_eV_per_A": 0.068}, "run_times": ["structure search with the learned potential PET-MAD and D3 (123 atoms): 319 s on 16 vCPUs (Intel Xeon).", "r²SCAN+rVV10 potentials and edges of a bulk crystal in our DFT code (6 atoms): 4 s on 16 vCPUs (AMD EPYC).", "HSE06 band edges of a bulk crystal in our DFT code (6 atoms): 6 s on 16 vCPUs (AMD EPYC).", "r²SCAN+rVV10 relaxation of a slab in our DFT code, 2 runs (99 to 123 atoms): 143 to 1,315 s each on 16 vCPUs (AMD EPYC, Intel Xeon).", "r²SCAN+rVV10 single point of a slab in our DFT code, 4 runs (24 to 123 atoms): 23 to 845 s each on 16 vCPUs (Intel Xeon).", "r²SCAN+rVV10 relaxation of a slab in our DFT code, 3 runs (24 to 123 atoms): 68 to 797 s each on 16 vCPUs (AMD EPYC, Intel Xeon).", "r²SCAN+rVV10 single point of a slab in our DFT code (24 atoms): 95 s on 16 vCPUs (Intel Xeon)."]}